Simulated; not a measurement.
{"title": "I dissolved in ScAl, between its sites and at its vacancies", "series": ["I in intermetallic compounds, at vacancies", "I in intermetallic compounds, between the sites", "Light impurities in ScAl, at Al vacancies", "Light impurities in ScAl, at Sc vacancies", "Light impurities in ScAl, between the sites"], "method": "Plane-wave PAW DFT in VASP 6.6.1, in a neutral periodic cell of the ideal crystal, of fixed size, with no spin–orbit coupling. The supercells have no spin, though PBEsol tested the guest's main structures for a moment. The learned potentials PET-OMat-S 1.0 and PET-MAD-S 1.6 proposed structures and shaped the optimiser's steps, and give none of the values. r²SCAN relaxed them with quicker settings: a coarse 2×2×2 k-mesh, a smearing of 0.2 eV, a cutoff of 400 eV, and softer PAW datasets, some with fewer semicore shells. Those also gave the guest's force constants, by central differences with the host held still. Its final energies are single points at 500 eV, with the recommended or harder datasets, on a 4×4×4 mesh in the coarse mesh's density (Harris's energy), extrapolated from a smearing of 0.1 eV to none. For those each structure was given any symmetry that it had within 0.1 Å, and stretched to those datasets' lattice, which was relaxed at 800 eV. r²SCAN+rVV10, PBEsol and RPBE gave single points at those structures on the coarse mesh, stretched to each one's own lattice (for r²SCAN+rVV10 only to first order, by the pressure), and take r²SCAN's correction for the mesh and its force constants. Each relaxed its own gases and elements.", "search": "Each potential relaxed the guest from starts all over the crystal and within 2.8 Å of each vacancy, and shook the lowest forms. Forms with a neighbour of another element in the vacancy, and the guest at that neighbour's site, were also sought. r²SCAN screened the unlike low ones by single points, and relaxed the likeliest. A lower form can be missed, and the guest meets no other defect or guest. Twenty random cases were searched again, harder and from another seed but with the same potentials. They gave no lower interstitial, and one trap that was 0.04 eV lower. ", "definitions": "A solution energy is that of putting one guest atom in the crystal, in the lowest form found, and is positive where that costs energy. It's static unless it has the zero-point energies, of the guest and the gas alone. At a vacancy the guest may take the empty site or lie beside it, and the removed atom joins its own pure element (face-centred cubic Al; hexagonal close-packed Sc), so those energies are lower in a crystal that is poor in that element, and the sites are not for one equilibrium. A binding energy is that gained when an interstitial guest meets a vacancy that is already there. A solubility is the guests per host atom in equilibrium with 1 bar of each named gas, for an ideal gas and guests that don't meet. Above about −2 it only says how far the guest's activity must fall for the solution to be dilute, and any compound that the guest forms with the host would cap it. Values at a temperature count the guest's own harmonic vibrations and its equivalent places, but not the host's vibrations, expansion, melting or changes of phase, which can be worth a decade or two. A relaxation volume is the defect's swelling of the crystal at a fixed shape: the rise in the cell's pressure times its volume, over the bulk modulus for an even scaling of the perfect crystal. A free crystal's can differ much where the crystal is anisotropic or its atoms shift under pressure, and a small one even in sign. The strain energy is roughly what the even swelling would release, and hasn't been taken off.", "known_errors": "We found no sound measurement for this sort of guest and host, so these values are unchecked. In tests, a still finer mesh moved solution and binding energies by up to 0.07 eV (6%) in eight cases, harder datasets at 600 eV by up to 0.04 eV (1%) in six, and a self-consistent density moved five solution energies by up to 0.03 eV (1%). Seventeen metals' vacancies were within 3% of a second program's. The fine mesh's own correction can be 0.6 eV (20 to 60%), so the other methods, which borrow it, aren't wholly independent. The cell's size wasn't tested. Relaxation volumes come from the coarse mesh, and were up to 12% off for five interstitials, and probably about 20% for copper's vacancy, though one doubtful test gave 50%.", "doubts": ["Some of these results are doubtful; see the notes after them."], "host": {"name": "ScAl", "structure": "CsCl type", "space_group": "Pm-3m (221)", "r²SCAN lattice constants, Å": [3.372, 3.372, 3.372], "r²SCAN bulk modulus, under a uniform stretch with no relaxation, GPa": 83, "supercell": "108 sites, about 14 Å or more from their images", "formation energy, eV per atom": {"r²SCAN": -0.48, "r²SCAN+rVV10": -0.49, "PBEsol": -0.46, "RPBE": -0.43}, "r²SCAN mean Bader charges, e": {"Sc": 1.28, "Al": -1.28}}, "forms": {"as an interstitial": {"solution energy, eV": {"from I₂ gas": {"static": {"r²SCAN": 4.82, "r²SCAN+rVV10": 4.62, "PBEsol": 4.36, "RPBE": 4.65}, "with zero-point energies": {"r²SCAN": 4.83, "r²SCAN+rVV10": 4.63, "PBEsol": 4.37, "RPBE": 4.66}}, "from HI, leaving H₂": {"static": {"r²SCAN": 4.89, "r²SCAN+rVV10": 4.68, "PBEsol": 4.45, "RPBE": 4.69}, "with zero-point energies": {"r²SCAN": 4.9, "r²SCAN+rVV10": 4.69, "PBEsol": 4.45, "RPBE": 4.7}}}, "agreement": "r²SCAN, r²SCAN+rVV10, PBEsol and RPBE put the static solution energy from I₂ gas from 4.36 to 4.82 eV, a spread of 10% of r²SCAN's value.", "log₁₀ of the solubility in this form": {"under I₂": {"100 °C": {"r²SCAN": -69.0, "r²SCAN+rVV10": -66.3, "PBEsol": -62.8, "RPBE": -66.7}, "400 °C": {"r²SCAN": -39.8, "r²SCAN+rVV10": -38.3, "PBEsol": -36.4, "RPBE": -38.6}, "800 °C": {"r²SCAN": -26.2, "r²SCAN+rVV10": -25.3, "PBEsol": -24.1, "RPBE": -25.4}}, "under HI and H₂": {"100 °C": {"r²SCAN": -70.7, "r²SCAN+rVV10": -67.9, "PBEsol": -64.6, "RPBE": -67.9}, "400 °C": {"r²SCAN": -41.0, "r²SCAN+rVV10": -39.4, "PBEsol": -37.6, "RPBE": -39.4}, "800 °C": {"r²SCAN": -27.1, "r²SCAN+rVV10": -26.1, "PBEsol": -25.0, "RPBE": -26.1}}}, "r²SCAN's lowest form": {"form": "The guest is on a site of Al, 0.15 Å from its centre. Site with no atom of its own within 0.7 Å: Al (3.5 Å from the guest). An atom of Al (3.7 Å from the guest) lies off the sites, or shares one. An atom of Al (3.7 Å from the guest) lies off the sites, or shares one.", "guest's nearest atoms' distances, Å": {"Sc": [2.85, 2.85, 2.91, 2.91, 2.93, 3.01, 3.06, 3.23], "Al": [3.37, 3.48, 3.48, 3.58, 3.58, 3.66]}, "guest's Bader charge, e": -1.2, "guest's Bader volume, Å³": 30.1, "quanta of the guest's vibrations, meV": [9, 14, 14], "relaxation volume, Å³": 48.6, "strain energy of the fixed cell, eV": 0.3, "atoms around the guest (x y z from it, Å)": "Sc -1.44 1.59 -1.87; Sc 1.59 -1.44 -1.87; Sc 1.79 -1.65 1.59; Sc -1.65 1.79 1.59; Sc -1.71 -1.71 1.65; Sc 1.80 1.80 1.61; Sc -1.91 -1.91 -1.44; Sc 2.04 2.04 -1.43; Al 0.06 0.06 3.37; Al -3.47 0.09 -0.08; Al 0.09 -3.47 -0.08"}}, "at the Al vacancy": {"lone vacancy's formation energy, eV": {"r²SCAN": 1.44, "r²SCAN+rVV10": 1.51, "PBEsol": 1.54, "RPBE": 1.26}, "solution energy, with the making of the vacancy, eV": {"from I₂ gas": {"static": {"r²SCAN": 2.47, "r²SCAN+rVV10": 2.23, "PBEsol": 1.89, "RPBE": 2.51}, "with zero-point energies": {"r²SCAN": 2.48, "r²SCAN+rVV10": 2.24, "PBEsol": 1.9, "RPBE": 2.52}}, "from HI, leaving H₂": {"static": {"r²SCAN": 2.55, "r²SCAN+rVV10": 2.3, "PBEsol": 1.97, "RPBE": 2.55}, "with zero-point energies": {"r²SCAN": 2.56, "r²SCAN+rVV10": 2.3, "PBEsol": 1.98, "RPBE": 2.56}}}, "binding energy, eV": {"static": {"r²SCAN": 3.79, "r²SCAN+rVV10": 3.9, "PBEsol": 4.01, "RPBE": 3.4}, "with zero-point energies": {"r²SCAN": 3.79, "r²SCAN+rVV10": 3.9, "PBEsol": 4.01, "RPBE": 3.4}}, "agreement": "r²SCAN, r²SCAN+rVV10, PBEsol and RPBE put the static binding energy from 3.40 to 4.01 eV, a spread of 16% of r²SCAN's value.", "log₁₀ of the vacancies per host atom that would trap half of the guests": {"100 °C": {"r²SCAN": -50.5, "r²SCAN+rVV10": -52.0, "PBEsol": -53.5, "RPBE": -45.2}, "400 °C": {"r²SCAN": -27.7, "r²SCAN+rVV10": -28.5, "PBEsol": -29.4, "RPBE": -24.7}, "800 °C": {"r²SCAN": -17.1, "r²SCAN+rVV10": -17.6, "PBEsol": -18.2, "RPBE": -15.3}}, "in r²SCAN": {"form": "The guest is on a site of Al, 0.0 Å from its centre.", "guest's nearest atoms' distances, Å": {"Sc": [2.96, 2.96, 2.96, 2.96, 2.96, 2.96, 2.96, 2.96], "Al": [3.49, 3.49, 3.49, 3.49, 3.49, 3.49]}, "guest's Bader charge, e": -1.24, "guest's Bader volume, Å³": 30.3, "quanta of the guest's vibrations, meV": [11, 11, 11], "relaxation volume, Å³": 17.0, "strain energy of the fixed cell, eV": 0.04, "atoms around the guest (x y z from it, Å)": "Sc 1.71 -1.71 -1.71; Sc -1.71 1.71 -1.71; Sc 1.71 1.71 1.71; Sc -1.71 -1.71 -1.71; Sc 1.71 -1.71 1.71; Sc -1.71 1.71 1.71; Sc -1.71 -1.71 1.71; Sc 1.71 1.71 -1.71; Al 0.00 -3.49 0.00; Al 0.00 0.00 3.49; Al -3.49 0.00 0.00; Al 0.00 0.00 -3.49; Al 3.49 0.00 0.00; Al 0.00 3.49 0.00"}}, "at the Sc vacancy": {"lone vacancy's formation energy, eV": {"r²SCAN": 1.27, "r²SCAN+rVV10": 1.33, "PBEsol": 1.32, "RPBE": 1.06}, "solution energy, with the making of the vacancy, eV": {"from I₂ gas": {"static": {"r²SCAN": 2.92, "r²SCAN+rVV10": 2.72, "PBEsol": 2.52, "RPBE": 2.92}, "with zero-point energies": {"r²SCAN": 2.93, "r²SCAN+rVV10": 2.73, "PBEsol": 2.53, "RPBE": 2.93}}, "from HI, leaving H₂": {"static": {"r²SCAN": 2.99, "r²SCAN+rVV10": 2.78, "PBEsol": 2.61, "RPBE": 2.96}, "with zero-point energies": {"r²SCAN": 3.01, "r²SCAN+rVV10": 2.8, "PBEsol": 2.62, "RPBE": 2.97}}}, "binding energy, eV": {"static": {"r²SCAN": 3.17, "r²SCAN+rVV10": 3.23, "PBEsol": 3.16, "RPBE": 2.79}, "with zero-point energies": {"r²SCAN": 3.17, "r²SCAN+rVV10": 3.23, "PBEsol": 3.15, "RPBE": 2.79}}, "agreement": "r²SCAN, r²SCAN+rVV10, PBEsol and RPBE put the static binding energy from 2.79 to 3.23 eV, a spread of 14% of r²SCAN's value.", "log₁₀ of the vacancies per host atom that would trap half of the guests": {"100 °C": {"r²SCAN": -41.8, "r²SCAN+rVV10": -42.7, "PBEsol": -41.6, "RPBE": -36.7}, "400 °C": {"r²SCAN": -22.7, "r²SCAN+rVV10": -23.2, "PBEsol": -22.6, "RPBE": -19.9}, "800 °C": {"r²SCAN": -13.9, "r²SCAN+rVV10": -14.2, "PBEsol": -13.8, "RPBE": -12.1}}, "in r²SCAN": {"form": "The guest is on a site of Sc, 0.0 Å from its centre.", "guest's nearest atoms' distances, Å": {"Sc": [2.95, 2.95, 2.95, 2.95, 2.95, 2.95], "Al": [3.29, 3.29, 3.29, 3.29, 3.29, 3.29, 3.29, 3.29]}, "guest's Bader charge, e": -0.97, "guest's Bader volume, Å³": 28.5, "quanta of the guest's vibrations, meV": [14, 14, 14], "relaxation volume, Å³": 19.1, "strain energy of the fixed cell, eV": 0.05, "atoms around the guest (x y z from it, Å)": "Sc 0.00 0.00 2.95; Sc -2.95 0.00 0.00; Sc 0.00 -2.95 0.00; Sc 0.00 2.95 0.00; Sc 0.00 0.00 -2.95; Sc 2.95 0.00 0.00; Al -1.90 1.90 1.90; Al 1.90 -1.90 1.90; Al -1.90 -1.90 -1.90; Al -1.90 -1.90 1.90; Al 1.90 1.90 -1.90; Al 1.90 1.90 1.90; Al -1.90 1.90 -1.90; Al 1.90 -1.90 -1.90"}}}, "notes_on_the_results": {"doubts": ["In the lowest interstitial at least one of the host's atoms has left its own site, which may take a high barrier. The values assume that such an atom stays near, though it may go off altogether and leave the guest with a vacancy.", "With the lowest interstitial the whole cell distorts (its far half by 0.13 Å), so its energy may depend much on the cell's size.", "The fixed cell holds 0.30 eV of strain with the lowest interstitial, and in a larger one its energy would probably be lower by half of that or more."]}, "run_times": ["a perfect crystal, relaxed in r²SCAN in VASP, 4 runs (1 to 2 atoms): 33 to 265 s each on 32 vCPUs (AMD EPYC, Intel Xeon).", "a perfect crystal, relaxed in PBEsol in VASP, 3 runs (1 to 2 atoms): 27 to 106 s each on 32 vCPUs (AMD EPYC).", "a perfect crystal, relaxed in RPBE in VASP, 3 runs (1 to 2 atoms): 27 to 97 s each on 32 vCPUs (AMD EPYC).", "a perfect crystal, relaxed in r²SCAN+rVV10 in VASP, 3 runs (1 to 2 atoms): 52 to 306 s each on 32 vCPUs (AMD EPYC).", "a reference gas, relaxed in r²SCAN in VASP, with its vibrations, 3 runs (2 atoms): 191 to 381 s each on 16 vCPUs (AMD EPYC, Intel Xeon).", "a reference gas, relaxed in PBEsol in VASP, with its vibrations, 3 runs (2 atoms): 65 to 195 s each on 16 vCPUs (AMD EPYC).", "a reference gas, relaxed in RPBE in VASP, with its vibrations, 3 runs (2 atoms): 65 to 102 s each on 16 vCPUs (AMD EPYC).", "a reference gas, relaxed in r²SCAN+rVV10 in VASP, with its vibrations, 3 runs (2 atoms): 435 to 550 s each on 16 vCPUs (AMD EPYC, Intel Xeon).", "single points in r²SCAN and r²SCAN+rVV10 in VASP, with Bader charges by critic2, and r²SCAN's levels on the fine mesh, 10 runs (107 to 109 atoms): 3,251 to 10,513 s each on 32 vCPUs (AMD EPYC, Intel Xeon).", "a PBEsol single point in VASP, on the coarse mesh, 10 runs (107 to 109 atoms): 630 to 1,612 s each on 16 vCPUs (AMD EPYC, Intel Xeon).", "a RPBE single point in VASP, on the coarse mesh, 10 runs (107 to 109 atoms): 803 to 1,659 s each on 16 vCPUs (AMD EPYC, Intel Xeon).", "a search for forms and paths with the learned potential PET-OMat-S 1.0, which only proposes structures (109 atoms): 480 s on 8 vCPUs (Intel Xeon).", "a search for forms and paths with the learned potential PET-MAD-S 1.6, which only proposes structures (109 atoms): 385 s on 8 vCPUs (Intel Xeon).", "the choice of the next runs, with any further paths from the learned potential PET-OMat-S 1.0, 7 runs: 3 to 46 s each on 4 vCPUs (AMD EPYC, Intel Xeon).", "a r²SCAN single point in VASP, to screen a proposed structure, 42 runs (107 to 109 atoms): 635 to 4,371 s each on 16 vCPUs (AMD EPYC, Intel Xeon).", "a r²SCAN relaxation in VASP, with the guest's force constants, 7 runs (108 to 109 atoms): 3,666 to 24,304 s each on 32 vCPUs (AMD EPYC, Intel Xeon).", "a r²SCAN search for a saddle in VASP, with the guest's force constants and a descent to its ends, 4 runs (109 atoms): 6,164 to 11,158 s each on 32 vCPUs (AMD EPYC, Intel Xeon).", "PBEsol single points in VASP, with and without spin, 4 runs (108 to 109 atoms): 1,938 to 4,052 s each on 16 vCPUs (AMD EPYC, Intel Xeon).", "a search for single sites' forms with the learned potential PET-MAD-S 1.6, which only proposes structures, 2 runs (107 atoms): 160 to 167 s each on 4 vCPUs (AMD EPYC).", "a search for single sites' forms with the learned potential PET-OMat-S 1.0, which only proposes structures, 2 runs (107 atoms): 100 to 107 s each on 4 vCPUs (AMD EPYC).", "a r²SCAN relaxation in VASP, 2 runs (107 atoms): 1,188 to 1,536 s each on 32 vCPUs (AMD EPYC, Intel Xeon).", "a search for the guest's forms at a vacancy with the learned potential PET-OMat-S 1.0, which only proposes structures, 4 runs (108 atoms): 78 to 127 s each on 8 vCPUs (AMD EPYC, Intel Xeon).", "a search for the guest's forms at a vacancy with the learned potential PET-MAD-S 1.6, which only proposes structures, 2 runs (108 atoms): 116 to 326 s each on 8 vCPUs (AMD EPYC, Intel Xeon)."]}